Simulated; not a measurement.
{"material": "amorphous Si₄₅Al₃₂Y₂₃ oxide", "family": "silicate, aluminate and oxynitride glasses", "design": {"Al": 32, "Mg": 0, "Sr": 0, "La": 0, "Y": 23, "Sc": 0, "Ta": 0, "Ti": 0, "nitrogen": 0}, "nominal_atomic_percent": {"Si": 16.51, "Al": 11.74, "Y": 8.44, "O": 63.3}, "method": "One small cell of this glass, which a learned potential quenched from the melt. r²SCAN in the DFT code relaxed the atoms without spin, in a cell whose volume the potential had set, and HSE06 was run on the result. A gap lies between a cell's highest filled and lowest empty levels at Γ, so tail and defect states count. The formation energy is from the elements' crystals and O₂ and N₂ molecules, with no correction. The quench is many orders of magnitude faster than any real melt's, and the glass has no hydrogen or pores, so a deposited film may be denser or lighter. This composition may crystallise or unmix when it is really melted.", "check_against_measurements": "None of these values has been checked against measurements.", "atoms_in_the_cell": {"Al": 10, "O": 50, "Si": 13, "Y": 6}, "shows_crystalline_order": false, "formation_energy_ev_per_atom": -3.167, "r2scan_gap_ev": 4.941, "hse06_gap_ev": 6.05, "relaxation": {"converged": true, "steps": 7, "energy_change_ev": -0.113, "largest_force_left_ev_per_angstrom": 0.026}, "structure_from_the_learned_potential": {"cubic_cell_side_angstrom": 10.199, "positions_angstrom": {"Al": [[2.88, 2.438, 0.87], [6.339, 8.053, 3.802], [7.494, 4.715, 0.669], [8.522, 6.978, 2.179], [8.091, 1.449, 10.048], [1.455, 3.924, 3.208], [0.987, 0.894, 9.273], [7.287, 0.889, 6.893], [6.361, 8.854, 0.726], [2.138, 2.731, 7.639]], "O": [[6.025, 1.885, 6.252], [8.2, 5.319, 2.08], [2.128, 7.913, 7.689], [7.398, 2.956, 0.535], [4.595, 8.882, 0.874], [9.654, 7.571, 3.389], [0.835, 6.018, 9.834], [4.904, 3.491, 4.386], [1.841, 2.579, 2.233], [1.085, 1.3, 7.465], [7.572, 9.056, 4.584], [9.192, 7.554, 0.591], [6.827, 8.0, 9.493], [1.192, 4.103, 7.173], [4.726, 8.626, 4.034], [6.998, 7.988, 2.163], [8.603, 0.949, 5.675], [6.177, 4.616, 6.711], [6.89, 6.531, 4.615], [3.246, 5.841, 0.592], [0.431, 9.397, 9.008], [0.545, 3.438, 4.669], [2.677, 4.95, 4.037], [8.972, 4.771, 6.254], [7.011, 0.313, 0.677], [6.731, 9.553, 7.364], [4.825, 5.651, 2.774], [9.644, 0.226, 3.436], [4.744, 7.778, 7.818], [8.478, 5.279, 9.441], [2.176, 9.44, 4.162], [3.568, 9.891, 8.829], [6.958, 7.013, 6.986], [4.189, 1.2, 0.793], [0.668, 6.099, 5.402], [9.655, 7.223, 8.048], [7.113, 1.245, 3.451], [2.166, 2.421, 9.426], [5.887, 5.312, 0.342], [0.13, 8.915, 6.266], [2.016, 0.108, 0.583], [4.245, 3.553, 1.317], [1.087, 5.35, 2.191], [4.204, 1.056, 4.42], [9.77, 1.125, 0.176], [7.884, 1.756, 8.31], [1.683, 7.74, 1.596], [4.553, 6.046, 5.379], [3.598, 9.592, 6.281], [3.462, 2.559, 6.511]], "Si": [[9.525, 6.537, 9.544], [6.331, 8.161, 8.0], [4.264, 4.981, 4.161], [4.667, 2.253, 5.499], [4.57, 5.149, 1.218], [3.6, 9.973, 0.268], [0.577, 8.428, 7.755], [1.718, 6.234, 0.971], [3.718, 9.701, 4.656], [6.083, 6.006, 5.967], [0.354, 4.558, 5.886], [8.184, 0.327, 4.18], [3.503, 8.773, 7.654]], "Y": [[8.913, 7.222, 5.584], [7.776, 3.892, 7.761], [0.682, 0.709, 5.352], [5.902, 1.973, 1.929], [1.608, 7.183, 3.794], [0.165, 9.465, 1.457]]}}, "structure_relaxed_by_dft": {"cubic_cell_side_angstrom": 10.199, "positions_angstrom": {"Al": [[2.889, 2.47, 0.856], [6.342, 8.053, 3.819], [7.519, 4.718, 0.669], [8.527, 6.956, 2.191], [8.097, 1.443, 9.987], [1.456, 3.946, 3.189], [1.011, 0.889, 9.264], [7.25, 0.881, 6.886], [6.358, 8.846, 0.728], [2.092, 2.743, 7.641]], "O": [[5.934, 1.777, 6.229], [8.22, 5.297, 2.088], [2.132, 7.928, 7.614], [7.418, 2.962, 0.489], [4.596, 8.892, 0.872], [9.65, 7.535, 3.418], [0.882, 6.033, 9.838], [4.888, 3.477, 4.392], [1.86, 2.614, 2.22], [1.086, 1.271, 7.449], [7.585, 9.021, 4.627], [9.223, 7.552, 0.618], [6.836, 7.961, 9.52], [1.039, 4.063, 7.219], [4.74, 8.669, 4.029], [7.012, 7.996, 2.177], [8.56, 0.976, 5.642], [6.234, 4.547, 6.667], [6.896, 6.519, 4.616], [3.279, 5.886, 0.634], [0.476, 9.376, 9.022], [0.56, 3.475, 4.66], [2.684, 4.966, 4.025], [8.95, 4.84, 6.161], [6.998, 0.314, 0.612], [6.784, 9.526, 7.414], [4.868, 5.62, 2.788], [9.606, 0.208, 3.433], [4.744, 7.8, 7.889], [8.516, 5.296, 9.452], [2.165, 9.404, 4.228], [3.494, 9.892, 8.85], [6.924, 6.966, 7.016], [4.19, 1.217, 0.759], [0.711, 6.121, 5.44], [9.683, 7.215, 8.06], [7.026, 1.108, 3.406], [2.145, 2.426, 9.422], [5.922, 5.346, 0.365], [0.079, 8.937, 6.293], [2.015, 0.13, 0.628], [4.26, 3.574, 1.288], [1.095, 5.389, 2.197], [4.078, 1.083, 4.419], [9.77, 1.113, 0.143], [7.906, 1.793, 8.254], [1.689, 7.767, 1.604], [4.569, 6.005, 5.401], [3.682, 9.611, 6.304], [3.41, 2.638, 6.505]], "Si": [[9.569, 6.545, 9.564], [6.336, 8.134, 8.029], [4.267, 4.966, 4.164], [4.603, 2.252, 5.497], [4.598, 5.159, 1.223], [3.587, 9.981, 0.283], [0.587, 8.43, 7.752], [1.745, 6.264, 0.984], [3.707, 9.712, 4.682], [6.106, 5.955, 5.961], [0.345, 4.583, 5.869], [8.147, 0.301, 4.176], [3.503, 8.787, 7.668]], "Y": [[8.909, 7.219, 5.586], [7.879, 3.942, 7.746], [0.641, 0.707, 5.342], [5.926, 1.972, 1.867], [1.62, 7.169, 3.792], [0.168, 9.477, 1.445]]}}, "run_times": ["a learned potential's quench at 7 K/ps in LAMMPS, 4 melts to a run, 4 runs (398 to 403 atoms): 4,813 to 4,855 s each on 4 vCPUs (AMD EPYC).", "a learned potential's quench of 6 small cells in LAMMPS (79 atoms): 268 s on 4 vCPUs (Intel Xeon).", "r²SCAN relaxation, 6 runs (79 atoms): 21 to 41 s each on 16 vCPUs (AMD EPYC).", "r²SCAN single point, 6 runs (79 atoms): 6 to 16 s each on 16 vCPUs (AMD EPYC, Intel Xeon).", "HSE06 single point, 6 runs (79 atoms): 11 to 39 s each on 16 vCPUs (AMD EPYC, Intel Xeon)."]}